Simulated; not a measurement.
{"formula": "TeAt3", "space_group": "C2/m", "property": "electric field gradients and quadrupole couplings", "method": {"name": "r²SCAN+rVV10", "program": "dft", "known_error": "In our tests on 74 crystals, 83 quadrupole couplings of various elements lay typically 10% from the measured ones, and within 25% four times in five, though small ones can be far off."}, "notes": ["The gradients are for atoms at rest. Vzz is the tensor's principal value of largest size. A site's number counts its element's sites in the structure's order.", "Spin–orbit coupling is left out, which can move the gradients at and beside Te and At. In our tests it moved some heavy elements' by next to nothing, and Bi's in Bi₂Se₃ by over half.", "We haven't compared a gradient at At1 and At2 with measurement, so the known error doesn't cover it.", "The remaining notes are on the crystal's structure and ground state.", "Nearly all the compounds of At from which the hull is built are copies of like elements' compounds, so a missing competing phase is likelier than usual.", "Spin–orbit coupling, left out unless a result names it, is strong in At. In our r²SCAN tests it raised four astatides' formation energies by 0.2 eV per At atom, lowered KAtF₄'s by as much, and narrowed the astatides' gaps by up to 0.9 eV.", "The ground state's two gaps alone don't show whether spin–orbit coupling has inverted the bands.", "Without spin–orbit coupling, a narrow gap in r²SCAN+rVV10 of a compound of Sb, Te, Hg or Tl can be too wide as well as too narrow.", "With spin–orbit coupling a gap in r²SCAN+rVV10 is usually too narrow, unless the bands are inverted, so it needn't be nearer the real one than the gap without."], "caution": "Some of these results are doubtful; see the notes after them.", "values": {"sites": {"Te": {"Vzz_1e21_V_per_m2": -29.5, "asymmetry": 0.62}, "At1": {"Vzz_1e21_V_per_m2": -80.6, "asymmetry": 0.81, "Vzz_axis": "at 85° to its shortest bond (to At)"}, "At2": {"Vzz_1e21_V_per_m2": 266, "asymmetry": 0.06, "Vzz_axis": "along its bonds to At and Te"}}}, "structure": {"cell": {"a": 16.142, "b": 10.073, "c": 4.632, "beta": 99.56}, "sites": [["Te", "4i", 0.0857, 0, 0.1295], ["At", "4i", 0.3111, 0, 0.4806], ["At", "8j", 0.1254, 0.2386, 0.8135]], "relaxed_in": "r²SCAN+rVV10", "starting_structure": "a guess, made by putting other elements into another crystal's structure, with its cell estimated from like compounds, by learned potentials and a fit to DFT's volumes"}, "ground_state": {"method": "r²SCAN+rVV10", "program": "dft", "energy_above_hull_meV_per_atom": 0, "magnetic_order": "none"}, "notes_on_the_results": {"notes": ["By Löwdin's projections, At1's p orbital along the axis of Vzz holds 1.89 electrons, and the two across it 1.63 each on average; At2's p orbital along the axis of Vzz holds 1.12 electrons, and the two across it 1.93 each on average. These counts move charge from anions to cations, so they compare only between sites with like neighbours, and to about 0.03 electron. In our tests such counts followed large changes of a gradient, but not always those of about 10%.", "Where the asymmetry is near 1, Vzz's sign and axis say little.", "The remaining notes are on the crystal's structure and ground state.", "The crystal's relaxation began in space group Cm with 8 atoms in the primitive cell, and ended within 0.03 Å of the higher symmetry of space group C2/m."]}, "run_times": {"this_property": ["r²SCAN+rVV10 single point with electric field gradients (8 atoms, 112 k-points): 26 s on 4 vCPUs (AMD EPYC).", "r²SCAN+rVV10 single point (8 atoms, 112 k-points): 38 s on 4 vCPUs (AMD EPYC).", "Together these used 4.3 vCPU-minutes."]}}